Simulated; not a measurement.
{"material": "I4/mmm HfH₂(101) on Pa-3 SrN₂O₆(100)", "family": "metals on semiconductors and insulators", "design": {"substrate": "SrN2O6", "film": "HfH2", "fit": 1}, "method": "One abrupt interface between two stoichiometric slabs in vacuum, at 0 K, with the film strained to the substrate. Indices are on the axes of each space group's standard setting. Each crystal was relaxed beforehand in r²SCAN+rVV10 in VASP. The learned potential PET-MAD ranked its faces and endings, and with D3 chose the arrangement, and but for magnetic metals and some other magnets set the film's thinning and inner displacements and each slab's far face, which DFT holds as they are. r²SCAN+rVV10 in our DFT code (PAW, 480 eV, dipole correction) relaxed up to 6 Å on each side of the interface, and the same atoms of each slab alone, for up to three pairs of endings. The values are those of the pair with the highest work of separation less the cost of its two cuts, which is the potential's less what the bare slabs gain in DFT. Band edges are those of the unstrained bulk crystals in HSE06, plus any spin–orbit shift from r²SCAN in VASP, lined up by the atoms' potentials in each slab's middle, and followed to the interface along any field there.", "check_against_measurements": {"summary": "The barriers were compared with published measurements on 249 pairs, whatever face was measured and with a pair's two barriers related by its measured gap, and were 0.45 eV off for electrons and 0.53 for holes (root mean square), with the largest misses on wide gaps. Their differences between two substrates under one metal beat predicting none, though for electrons only narrowly without the gaps of over 5 eV, but those between two metals on one substrate didn't: they were 0.44 eV off against 0.38, though 70% of those measured at 0.2 eV or more had the right sign. The works were compared with those of 62 pairs, mostly from liquid drops on ceramics or glass and then raised by 28% (the median by which the solid metals' calculated surface energies exceed their liquids' measured surface tensions), and were 0.76 J/m² too high on average, most of all on nitrides, SiC and diamond, and their differences were worse than predicting none (1.04 against 0.54 J/m²). The dipole is unchecked. Where two metals' barriers were calculated to differ by 0.65 eV or more, the measured difference was typically a third of that, so a ranking of metals is the calculation's, and may not hold in real contacts. The 25 electron barriers that were calculated at 0.6 eV or less, with 1.5 eV or more for holes, were 0.5 eV too low on average. About a fifth of the library was added after this comparison: most of its magnets, ordered alloys and semimetals, every crystal of over 24 atoms, and those with Pr, Nd or a noble gas. Eleven electron barriers with those metals, seven of them Cr's, were then 0.77 eV off, or 0.43 without Cr on BN, which was 2.2 eV too low. Three more were stopped unfinished.", "properties": {"electron barrier": {"bar": "missed, with an error in a change of substrate of 0.63 eV, against a bar of 0.40 and 1.31 for predicting no change", "least_change_taken_as_resolved": "0.65 eV"}, "hole barrier": {"bar": "missed, with an error in a change of substrate of 0.80 eV, against a bar of 0.40 and 1.71 for predicting no change", "least_change_taken_as_resolved": "0.8 eV"}}, "failed": {"a barrier's change between two metals on one substrate": "an error of 0.44 eV, against a bar of 0.40 and 0.38 for predicting no change", "work of separation": "an error in a change of 1.04 J/m², against a bar of 0.45 and 0.54 for predicting no change"}}, "known_limit": "Against measurements of liquid metals on crystals with a gap, this method's works of separation did worse than predicting no change. They are those of ideal, clean faces, and can be many times the measured ones, above all on diamond, SiC and nitrides.", "warnings": ["Only those faces of SrN₂O₆ that have small cells were tried, so it may have one of lower energy.", "Nothing tests how far the two crystals would react in time, or whether this interface could be grown. Other faces, endings or oxygen contents can give very different values."], "caution": "Some of these results are doubtful; see the notes after them.", "substrate": {"formula": "SrN2O6", "space_group": "Pa-3", "lattice_lengths_A": [7.684, 7.684, 7.684], "face": "(100)", "cells_in_the_ending": 1, "outer_planes_before_relaxing": "O₄, N₂ at 0.5 Å, Sr₂O₂ at 1.7 Å, O₂ at 1.9 Å", "on_the_relaxed_bare_face": "each element's outermost atom lies at a depth of 0.0 Å for O, 0.6 Å for N and 1.9 Å for Sr", "hse06_gap_eV": 5.78, "r2scan_rvv10_gap_without_spin_orbit_coupling_eV": 4.31, "spin_orbit_coupling_included": true, "bare_ionisation_energy_eV": 9.64, "bare_electron_affinity_eV": 3.86}, "film": {"formula": "HfH2", "space_group": "I4/mmm", "lattice_lengths_A": [3.45, 3.45, 4.309], "face": "(101)", "cells_in_the_ending": 1, "outer_planes_before_relaxing": "H, Hf at 0.7 Å, H at 1.3 Å, H at 2.7 Å", "on_the_relaxed_bare_face": "each element's outermost atom lies at a depth of 0.0 Å for H and 0.9 Å for Hf", "note": "The lattice lengths are the unstrained crystal's, and the bare levels the strained film's.", "bare_work_function_eV": 3.68}, "fit": "12 cells of HfH₂(101) on 2 of SrN₂O₆(100), with [010] along [011], in 118.1 Å² and 324 atoms; the film is strained by +5.0% and −1.6% in the plane and −1.1% along its normal", "values": {"electron_barrier_eV": 1.16, "hole_barrier_eV": 4.62, "work_of_separation_J_per_m2": 3.51, "shortest_distance_across_A": 1.8, "interface_dipole_eV": -1.34}, "standard_errors": {}, "definitions": {"electron_barrier_eV": "The substrate's conduction edge less the Fermi level.", "hole_barrier_eV": "The Fermi level less the substrate's valence edge.", "work_of_separation_J_per_m2": "The energy to part the interface into two relaxed slabs, with the film still strained.", "shortest_distance_across_A": "The shortest distance between an atom of the substrate and one of the film.", "interface_dipole_eV": "How far joining raises the film's levels against the substrate's, from where a common vacuum level puts them."}, "search": ["the learned potential PET-MAD, with D3's dispersion, relaxed 32 placings, and has a work of separation of 1.28 J/m² for this one", "SrN₂O₆ ends, before relaxing and in one cell of its face, in O₄, N₂ at 0.5 Å, Sr₂O₂ at 1.7 Å, O₂ at 1.9 Å", "HfH₂ ends, before relaxing and in one cell of its face, in H, Hf at 0.7 Å, H at 1.3 Å, H at 2.7 Å"], "other_endings": [], "bonding": "shortest distance across 1.80 Å (Hf–O, the film's atom first); contacts within 1.17 times their covalent radii and 0.7 Å of both atoms' shortest: Hf–O 12.7 per nm² at 1.80–2.22 Å, Hf–N 5.1 per nm² at 2.10–2.29 Å", "structure": {"cell_A": [[7.684, 7.684, 0.0], [-7.684, 7.684, 0.0], [0.0, 0.0, 44.8]], "symbols": "O O O O N N O O Sr Sr O O N N O O O O O O O O N N O O Sr Sr O O N N O O O O O O O O N N O O Sr Sr O O N N O O O O O O O O N N O O Sr Sr O O N N O O O O O O O O N N O O Sr Sr O O N N O O O O O O O O N N O O Sr Sr O O N N O O O O O O O O N N O O Sr Sr O O N N O O O O O O O O N N O O Sr Sr O O N N O O O O O O O O N N O O Sr Sr O O N N O O O O O O O O N N O O Sr Sr O O N N O O O O H Hf H H Hf H H Hf H H Hf H H Hf H H Hf H H Hf H H Hf H H Hf H H Hf H H Hf H H Hf H H Hf H H Hf H H Hf H H Hf H H Hf H H Hf H H Hf H H Hf H H Hf H H Hf H H Hf H H Hf H H Hf H H Hf H H Hf H H Hf H H Hf H H Hf H H Hf H H Hf H H Hf H H Hf H H Hf H H Hf H H Hf H H Hf H H Hf H H Hf H H Hf H H Hf H H Hf H H Hf H H Hf H H Hf H H Hf H H Hf H", "substrate_atoms": 180, "positions_from_the_learned_potential_A": [[-2.05, 10.96, 7.16], [5.9, 7.11, 7.16], [-0.3, 9.7, 7.39], [4.14, 5.86, 7.4], [5.25, 6.26, 7.77], [-1.4, 10.1, 7.77], [5.74, 5.78, 8.85], [-1.9, 9.62, 8.85], [7.62, 7.69, 9.09], [-3.77, 11.53, 9.1], [-5.44, 9.24, 9.07], [1.59, 5.4, 9.07], [-5.0, 8.83, 10.17], [1.15, 4.99, 10.18], [0.22, 5.59, 10.74], [-4.06, 9.43, 10.74], [1.66, 3.98, 10.72], [-5.51, 7.83, 10.72], [-1.69, 7.85, 11.2], [-2.16, 11.69, 11.21], [4.03, 5.57, 11.25], [-0.19, 9.41, 11.25], [-2.64, 12.71, 11.74], [-1.21, 8.87, 11.74], [-2.1, 13.2, 12.76], [-1.74, 9.36, 12.76], [0.0, 3.84, 12.93], [-3.84, 7.68, 12.93], [2.1, 2.17, 13.09], [1.74, 6.01, 13.09], [2.65, 2.65, 14.12], [1.2, 6.49, 14.12], [-4.01, 9.78, 14.6], [0.17, 5.94, 14.6], [1.68, 7.52, 14.67], [2.17, 3.67, 14.67], [-1.68, 11.36, 15.02], [5.52, 7.52, 15.02], [-0.17, 9.78, 15.09], [4.01, 5.94, 15.09], [5.04, 6.49, 15.57], [-1.2, 10.33, 15.57], [5.59, 6.01, 16.6], [-1.74, 9.85, 16.6], [0.0, 0.0, 16.77], [3.84, 3.84, 16.77], [-5.59, 9.36, 16.94], [1.74, 5.52, 16.94], [-5.04, 8.88, 17.96], [1.2, 5.04, 17.96], [0.17, 5.59, 18.44], [-4.01, 9.43, 18.44], [1.68, 4.01, 18.51], [-5.52, 7.85, 18.51], [-1.68, 7.85, 18.87], [-2.17, 11.69, 18.87], [4.01, 5.59, 18.93], [-0.17, 9.43, 18.93], [5.04, 5.04, 19.41], [-1.2, 8.88, 19.41], [-2.1, 13.2, 20.44], [-1.74, 9.36, 20.44], [0.0, 3.84, 20.61], [-3.84, 7.68, 20.61], [2.16, 2.22, 20.94], [1.76, 6.0, 21.02], [-5.05, 10.23, 22.04], [1.32, 6.39, 22.12], [-4.08, 9.59, 22.54], [0.35, 5.8, 22.65], [1.83, 7.37, 22.69], [2.17, 3.53, 22.66], [-1.65, 11.18, 23.04], [5.32, 7.3, 22.95], [-0.08, 9.7, 23.09], [4.03, 5.6, 23.28], [5.0, 6.29, 23.63], [-1.09, 10.22, 23.58], [5.66, 5.98, 24.66], [-1.56, 9.76, 24.69], [7.62, 7.66, 24.36], [-3.86, 11.13, 24.72], [-5.97, 9.22, 25.04], [0.47, 3.87, 25.26], [1.78, 1.94, 26.22], [0.9, 3.71, 26.34], [-0.54, 6.38, 26.6], [-4.64, 9.52, 26.73], [3.42, 4.7, 26.77], [0.81, 1.15, 27.17], [-2.05, 3.28, 7.16], [-1.78, 7.11, 7.16], [-0.3, 2.01, 7.39], [-3.55, 5.86, 7.4], [-2.44, 6.26, 7.77], [-1.4, 2.42, 7.77], [-1.94, 5.78, 8.85], [-1.9, 1.94, 8.85], [-0.07, 7.69, 9.09], [-3.77, 3.85, 9.1], [2.25, 9.24, 9.07], [1.59, 13.08, 9.07], [2.69, 8.83, 10.17], [1.15, 12.67, 10.18], [0.22, 13.27, 10.74], [3.62, 9.43, 10.74], [1.66, 11.67, 10.72], [2.17, 7.83, 10.72], [5.99, 7.85, 11.2], [-2.16, 4.0, 11.21], [-3.65, 5.57, 11.25], [-0.19, 1.72, 11.25], [-2.64, 5.03, 11.74], [6.48, 8.87, 11.74], [-2.1, 5.52, 12.76], [5.94, 9.36, 12.76], [-0.0, 11.53, 12.93], [3.84, 7.68, 12.93], [2.1, 9.85, 13.09], [-5.94, 6.01, 13.09], [2.65, 10.33, 14.12], [-6.49, 6.49, 14.12], [3.67, 9.78, 14.6], [0.17, 13.62, 14.6], [-6.01, 7.52, 14.67], [2.17, 11.36, 14.67], [-1.68, 3.67, 15.02], [-2.17, 7.52, 15.02], [-0.17, 2.1, 15.09], [-3.67, 5.94, 15.09], [-2.65, 6.49, 15.57], [-1.2, 2.65, 15.57], [-2.1, 6.01, 16.6], [-1.74, 2.17, 16.6], [0.0, 7.68, 16.77], [-3.84, 3.84, 16.77], [2.1, 9.36, 16.94], [1.74, 13.2, 16.94], [2.65, 8.88, 17.96], [1.2, 12.72, 17.96], [0.17, 13.27, 18.44], [3.67, 9.43, 18.44], [1.68, 11.69, 18.51], [2.17, 7.85, 18.51], [6.01, 7.85, 18.87], [-2.17, 4.01, 18.87], [-3.67, 5.59, 18.93], [-0.17, 1.74, 18.93], [-2.65, 5.04, 19.41], [-1.2, 1.2, 19.41], [-2.1, 5.52, 20.44], [5.94, 9.36, 20.44], [-0.0, 11.53, 20.61], [3.84, 7.68, 20.61], [1.97, 9.67, 20.87], [-5.98, 6.01, 20.84], [2.58, 10.26, 21.76], [1.17, 14.14, 21.88], [3.68, 9.81, 22.19], [0.17, 13.56, 22.38], [-6.05, 7.48, 22.43], [2.14, 11.33, 22.25], [-1.59, 3.69, 22.78], [-2.06, 7.5, 22.79], [-0.25, 2.01, 22.79], [-3.7, 6.08, 22.75], [-2.69, 6.58, 23.31], [-1.19, 2.63, 23.32], [-2.31, 6.11, 24.42], [-1.74, 2.21, 24.37], [-0.01, 7.52, 24.59], [-3.78, 3.91, 24.09], [2.5, 9.57, 24.78], [1.69, 12.87, 24.77], [2.78, 9.5, 25.98], [1.28, 12.87, 25.94], [0.88, 13.99, 26.44], [3.64, 10.3, 26.49], [1.34, 11.83, 26.66], [2.15, 8.66, 26.69], [0.64, 6.96, 37.64], [-0.68, 8.29, 36.84], [1.79, 5.82, 36.21], [-0.85, 8.47, 34.84], [1.63, 5.99, 34.14], [0.27, 7.35, 33.5], [1.48, 6.09, 32.11], [0.14, 7.44, 31.48], [-1.21, 8.83, 30.88], [0.06, 7.53, 29.4], [-0.63, 5.76, 28.32], [1.38, 6.52, 28.14], [-3.2, 10.8, 37.64], [3.16, 4.44, 36.84], [-2.05, 9.66, 36.21], [2.99, 4.62, 34.84], [-2.21, 9.83, 34.14], [-3.57, 11.19, 33.5], [-2.35, 9.99, 32.14], [-3.74, 11.34, 31.47], [2.62, 4.98, 30.74], [-3.79, 11.39, 29.42], [-4.41, 9.49, 28.77], [-2.5, 10.28, 28.1], [3.84, 6.32, 37.64], [2.52, 7.65, 36.84], [4.99, 5.18, 36.21], [2.35, 7.83, 34.84], [4.83, 5.35, 34.14], [3.47, 6.71, 33.5], [4.71, 5.48, 32.13], [3.32, 6.82, 31.51], [1.98, 8.18, 30.86], [3.24, 6.94, 29.45], [2.73, 5.08, 28.44], [4.7, 5.98, 28.18], [3.2, 9.52, 37.64], [1.88, 10.85, 36.84], [4.35, 8.38, 36.21], [1.71, 11.03, 34.84], [4.19, 8.55, 34.14], [2.83, 9.91, 33.5], [4.06, 8.69, 32.14], [2.71, 10.06, 31.49], [1.36, 11.41, 30.86], [2.59, 10.2, 29.41], [1.92, 8.34, 28.85], [3.84, 8.91, 28.32], [0.0, 10.16, 37.64], [-1.32, 11.49, 36.84], [1.15, 9.02, 36.21], [-1.49, 11.67, 34.84], [0.99, 9.19, 34.14], [-0.37, 10.55, 33.5], [0.87, 9.31, 32.14], [-0.48, 10.68, 31.54], [-1.83, 12.04, 30.87], [-0.59, 10.8, 29.5], [-1.29, 8.95, 28.93], [0.49, 9.63, 28.21], [-0.64, 13.37, 37.64], [5.72, 7.0, 36.84], [0.51, 12.23, 36.21], [5.55, 7.19, 34.84], [0.35, 12.39, 34.14], [-1.01, 13.75, 33.5], [0.23, 12.53, 32.14], [-1.1, 13.89, 31.52], [5.21, 7.56, 30.96], [-1.14, 14.01, 29.49], [-1.95, 12.15, 28.91], [-0.2, 12.81, 28.26], [6.4, 8.88, 37.64], [5.08, 10.21, 36.84], [7.55, 7.74, 36.21], [4.91, 10.39, 34.84], [7.39, 7.91, 34.14], [6.03, 9.27, 33.5], [7.27, 8.06, 32.13], [5.92, 9.44, 31.49], [4.57, 10.78, 30.76], [-1.85, 1.87, 29.44], [5.12, 7.66, 29.04], [6.69, 8.13, 28.06], [-1.92, 4.4, 37.64], [-3.24, 5.72, 36.84], [-0.77, 3.26, 36.21], [-3.41, 5.9, 34.84], [-0.93, 3.43, 34.14], [-2.29, 4.79, 33.5], [-1.03, 3.57, 32.11], [-2.39, 4.91, 31.48], [-3.76, 6.27, 30.93], [-2.44, 4.94, 29.41], [4.43, 10.83, 28.71], [-1.44, 3.72, 27.94], [2.56, 12.73, 37.64], [1.24, 14.05, 36.84], [3.71, 11.59, 36.21], [1.07, 14.23, 34.84], [3.55, 11.75, 34.14], [2.19, 13.11, 33.5], [3.42, 11.91, 32.12], [2.03, 13.27, 31.48], [0.71, 14.62, 30.71], [1.91, 13.38, 29.41], [1.19, 11.54, 28.84], [-4.46, 4.61, 28.15], [-5.76, 8.24, 37.64], [0.6, 1.88, 36.84], [-4.61, 7.1, 36.21], [0.43, 2.06, 34.84], [-4.77, 7.27, 34.14], [-6.13, 8.63, 33.5], [-4.93, 7.42, 32.13], [-6.28, 8.78, 31.44], [0.08, 2.44, 30.72], [-6.3, 8.83, 29.46], [-7.04, 7.06, 28.56], [-5.04, 7.56, 28.17], [1.28, 3.76, 37.64], [-0.04, 5.08, 36.84], [2.43, 2.62, 36.21], [-0.21, 5.26, 34.84], [2.27, 2.79, 34.14], [0.91, 4.15, 33.5], [2.11, 2.93, 32.12], [0.77, 4.29, 31.41], [-0.57, 5.63, 30.75], [0.58, 4.34, 29.33], [-0.02, 2.47, 28.65], [1.9, 3.19, 28.5], [-2.56, 7.6, 37.64], [-3.88, 8.93, 36.84], [-1.41, 6.46, 36.21], [-4.05, 9.11, 34.84], [-1.57, 6.63, 34.14], [-2.93, 7.99, 33.5], [-1.71, 6.76, 32.13], [-3.08, 8.15, 31.54], [-4.42, 9.48, 30.85], [-3.12, 8.2, 29.54], [-3.82, 6.31, 29.0], [-2.11, 7.12, 28.26]], "relaxed_positions_A": [[-2.05, 10.96, 7.16], [5.9, 7.11, 7.16], [-0.3, 9.7, 7.39], [4.14, 5.86, 7.4], [5.25, 6.26, 7.77], [-1.4, 10.1, 7.77], [5.74, 5.78, 8.85], [-1.9, 9.62, 8.85], [7.62, 7.69, 9.09], [-3.77, 11.53, 9.1], [-5.44, 9.24, 9.07], [1.59, 5.4, 9.07], [-5.0, 8.83, 10.17], [1.15, 4.99, 10.18], [0.22, 5.59, 10.74], [-4.06, 9.43, 10.74], [1.66, 3.98, 10.72], [-5.51, 7.83, 10.72], [-1.69, 7.85, 11.2], [-2.16, 11.69, 11.21], [4.03, 5.57, 11.25], [-0.19, 9.41, 11.25], [-2.64, 12.71, 11.74], [-1.21, 8.87, 11.74], [-2.1, 13.2, 12.76], [-1.74, 9.36, 12.76], [0.0, 3.84, 12.93], [-3.84, 7.68, 12.93], [2.1, 2.17, 13.09], [1.74, 6.01, 13.09], [2.65, 2.65, 14.12], [1.2, 6.49, 14.12], [-4.01, 9.78, 14.6], [0.17, 5.94, 14.6], [1.68, 7.52, 14.67], [2.17, 3.67, 14.67], [-1.68, 11.36, 15.02], [5.52, 7.52, 15.02], [-0.17, 9.78, 15.09], [4.01, 5.94, 15.09], [5.04, 6.49, 15.57], [-1.2, 10.33, 15.57], [5.59, 6.01, 16.6], [-1.74, 9.85, 16.6], [0.0, 0.0, 16.77], [3.84, 3.84, 16.77], [-5.59, 9.36, 16.94], [1.74, 5.52, 16.94], [-5.04, 8.88, 17.96], [1.2, 5.04, 17.96], [0.17, 5.59, 18.44], [-4.01, 9.43, 18.44], [1.68, 4.01, 18.51], [-5.52, 7.85, 18.51], [-1.68, 7.85, 18.87], [-2.17, 11.69, 18.87], [4.01, 5.59, 18.93], [-0.17, 9.43, 18.93], [5.04, 5.04, 19.41], [-1.2, 8.88, 19.41], [-2.1, 13.2, 20.44], [-1.74, 9.36, 20.44], [0.0, 3.84, 20.61], [-3.84, 7.68, 20.61], [2.26, 2.33, 20.85], [1.83, 5.85, 20.88], [-4.99, 10.27, 22.0], [1.36, 6.31, 21.94], [-4.09, 9.54, 22.51], [0.35, 5.75, 22.45], [1.85, 7.31, 22.5], [2.23, 3.53, 22.66], [-1.72, 11.22, 22.81], [5.06, 7.21, 22.92], [-0.2, 9.68, 22.72], [3.86, 5.54, 23.63], [4.85, 6.3, 23.77], [-1.17, 10.22, 23.3], [5.63, 6.18, 24.75], [-1.59, 9.71, 24.38], [7.54, 7.96, 24.22], [-3.95, 10.85, 24.84], [-6.18, 9.72, 25.43], [0.22, 5.39, 26.05], [1.77, 1.77, 26.79], [1.02, 4.62, 26.98], [-0.49, 7.83, 26.95], [-2.82, 9.27, 26.95], [3.97, 4.02, 27.21], [-0.72, 1.02, 27.36], [-2.05, 3.28, 7.16], [-1.78, 7.11, 7.16], [-0.3, 2.01, 7.39], [-3.55, 5.86, 7.4], [-2.44, 6.26, 7.77], [-1.4, 2.42, 7.77], [-1.94, 5.78, 8.85], [-1.9, 1.94, 8.85], [-0.07, 7.69, 9.09], [-3.77, 3.85, 9.1], [2.25, 9.24, 9.07], [1.59, 13.08, 9.07], [2.69, 8.83, 10.17], [1.15, 12.67, 10.18], [0.22, 13.27, 10.74], [3.62, 9.43, 10.74], [1.66, 11.67, 10.72], [2.17, 7.83, 10.72], [5.99, 7.85, 11.2], [-2.16, 4.0, 11.21], [-3.65, 5.57, 11.25], [-0.19, 1.72, 11.25], [-2.64, 5.03, 11.74], [6.48, 8.87, 11.74], [-2.1, 5.52, 12.76], [5.94, 9.36, 12.76], [0.0, 11.53, 12.93], [3.84, 7.68, 12.93], [2.1, 9.85, 13.09], [-5.94, 6.01, 13.09], [2.65, 10.33, 14.12], [-6.49, 6.49, 14.12], [3.67, 9.78, 14.6], [0.17, 13.62, 14.6], [-6.01, 7.52, 14.67], [2.17, 11.36, 14.67], [-1.68, 3.67, 15.02], [-2.17, 7.52, 15.02], [-0.17, 2.1, 15.09], [-3.67, 5.94, 15.09], [-2.65, 6.49, 15.57], [-1.2, 2.65, 15.57], [-2.1, 6.01, 16.6], [-1.74, 2.17, 16.6], [0.0, 7.68, 16.77], [-3.84, 3.84, 16.77], [2.1, 9.36, 16.94], [1.74, 13.2, 16.94], [2.65, 8.88, 17.96], [1.2, 12.72, 17.96], [0.17, 13.27, 18.44], [3.67, 9.43, 18.44], [1.68, 11.69, 18.51], [2.17, 7.85, 18.51], [6.01, 7.85, 18.87], [-2.17, 4.01, 18.87], [-3.67, 5.59, 18.93], [-0.17, 1.74, 18.93], [-2.65, 5.04, 19.41], [-1.2, 1.2, 19.41], [-2.1, 5.52, 20.44], [5.94, 9.36, 20.44], [0.0, 11.53, 20.61], [3.84, 7.68, 20.61], [2.03, 9.68, 20.75], [-6.0, 6.07, 20.74], [2.66, 10.31, 21.63], [1.09, 14.28, 21.71], [3.69, 9.8, 22.12], [0.08, 13.74, 22.21], [-6.14, 7.65, 22.21], [2.24, 11.42, 22.03], [-1.84, 3.84, 22.66], [-2.11, 7.4, 22.73], [-0.28, 2.35, 22.71], [-3.84, 6.1, 22.86], [-2.78, 6.55, 23.35], [-1.35, 2.81, 23.18], [-2.38, 6.13, 24.46], [-1.93, 2.22, 24.11], [-0.02, 7.5, 24.5], [-4.07, 3.86, 24.37], [2.02, 9.28, 24.33], [0.91, 11.96, 24.27], [2.57, 9.26, 25.43], [0.52, 11.9, 25.42], [1.12, 14.49, 25.8], [4.75, 11.1, 26.38], [1.53, 11.74, 26.28], [2.07, 8.37, 26.21], [0.72, 7.26, 37.25], [-0.6, 8.59, 36.45], [1.86, 6.13, 35.82], [-0.78, 8.77, 34.45], [1.7, 6.29, 33.74], [0.34, 7.65, 33.1], [1.55, 6.45, 31.73], [0.18, 7.82, 31.05], [-1.14, 9.16, 30.3], [0.22, 7.9, 29.11], [-0.38, 6.01, 27.88], [1.58, 6.76, 27.85], [-3.13, 11.11, 37.25], [3.24, 4.75, 36.45], [-1.98, 9.97, 35.82], [3.07, 4.93, 34.45], [-2.14, 10.13, 33.74], [-3.5, 11.49, 33.1], [-2.27, 10.29, 31.72], [-3.65, 11.67, 31.08], [2.68, 5.3, 30.4], [-3.6, 11.8, 29.25], [-4.32, 9.76, 28.11], [-1.12, 11.0, 27.23], [3.92, 6.62, 37.25], [2.6, 7.95, 36.45], [5.07, 5.48, 35.82], [2.42, 8.13, 34.45], [4.91, 5.65, 33.74], [3.55, 7.01, 33.1], [4.76, 5.81, 31.74], [3.38, 7.18, 31.1], [2.05, 8.5, 30.44], [3.38, 7.2, 29.12], [2.67, 5.24, 28.31], [4.35, 6.22, 27.81], [3.28, 9.83, 37.25], [1.96, 11.15, 36.45], [4.43, 8.69, 35.82], [1.78, 11.33, 34.45], [4.27, 8.85, 33.74], [2.91, 10.21, 33.1], [4.15, 9.01, 31.74], [2.76, 10.36, 31.1], [1.41, 11.71, 30.46], [2.74, 10.42, 29.0], [2.12, 8.55, 28.41], [3.93, 9.11, 27.76], [0.08, 10.47, 37.25], [-1.24, 11.79, 36.45], [1.22, 9.33, 35.82], [-1.42, 11.97, 34.45], [1.06, 9.49, 33.74], [-0.3, 10.85, 33.1], [0.9, 9.65, 31.73], [-0.46, 11.03, 31.06], [-1.79, 12.37, 30.34], [-0.5, 11.14, 29.11], [-1.19, 9.23, 28.09], [0.78, 9.92, 27.83], [-0.56, 13.67, 37.25], [5.8, 7.31, 36.45], [0.58, 12.53, 35.82], [5.63, 7.49, 34.45], [0.42, 12.7, 33.74], [-0.94, 14.05, 33.1], [0.24, 12.84, 31.75], [-1.08, 14.23, 31.07], [5.27, 7.85, 30.39], [-1.13, 14.19, 29.14], [-1.92, 12.48, 28.26], [-0.01, 13.0, 27.81], [6.48, 9.19, 37.25], [5.16, 10.51, 36.45], [7.63, 8.05, 35.82], [4.99, 10.69, 34.45], [7.47, 8.21, 33.74], [6.11, 9.57, 33.1], [7.33, 8.37, 31.71], [5.99, 9.74, 31.05], [4.63, 11.04, 30.47], [-1.8, 2.09, 29.08], [5.34, 7.84, 28.37], [6.17, 6.41, 27.21], [-1.85, 4.7, 37.25], [-3.16, 6.03, 36.45], [-0.7, 3.56, 35.82], [-3.34, 6.21, 34.45], [-0.86, 3.73, 33.74], [-2.22, 5.09, 33.1], [-0.98, 3.85, 31.71], [-2.33, 5.22, 31.12], [-3.71, 6.56, 30.61], [-2.49, 5.1, 29.18], [4.6, 11.08, 28.19], [-1.19, 4.11, 27.87], [2.64, 13.03, 37.25], [1.32, 14.35, 36.45], [3.79, 11.89, 35.82], [1.14, 14.53, 34.45], [3.63, 12.06, 33.74], [2.26, 13.41, 33.1], [3.46, 12.2, 31.76], [2.05, 13.59, 31.11], [0.75, 14.91, 30.41], [1.91, 13.71, 28.98], [1.36, 11.78, 28.41], [-4.47, 4.81, 27.83], [-5.69, 8.55, 37.25], [0.68, 2.18, 36.45], [-4.54, 7.41, 35.82], [0.5, 2.37, 34.45], [-4.7, 7.57, 33.74], [-6.06, 8.93, 33.1], [-4.84, 7.73, 31.76], [-6.2, 9.06, 31.02], [0.18, 2.75, 30.25], [-6.25, 9.13, 29.03], [-6.73, 7.44, 27.48], [-4.78, 7.7, 27.67], [1.36, 4.06, 37.25], [0.04, 5.39, 36.45], [2.5, 2.92, 35.82], [-0.14, 5.57, 34.45], [2.35, 3.09, 33.74], [0.98, 4.45, 33.1], [2.19, 3.23, 31.7], [0.8, 4.64, 31.08], [-0.53, 5.95, 30.38], [0.78, 4.87, 29.19], [0.3, 2.82, 27.95], [2.03, 3.42, 28.64], [-2.49, 7.91, 37.25], [-3.81, 9.23, 36.45], [-1.34, 6.77, 35.82], [-3.98, 9.41, 34.45], [-1.5, 6.93, 33.74], [-2.86, 8.29, 33.1], [-1.65, 7.09, 31.73], [-3.0, 8.46, 31.04], [-4.35, 9.81, 30.31], [-3.03, 8.35, 29.08], [-3.8, 6.45, 28.7], [-2.34, 6.25, 27.44]], "largest_force_eV_per_A": 0.407}, "notes_on_the_results": {"warnings": ["The joined cell has rearranged, moving an atom of O in SrN₂O₆ by 3.2 Å and an atom of H in HfH₂ by 2.5 Å, and another search could end elsewhere.", "The crystals have begun to react or mix, and the values include that. These atoms have lost at least half of their shortest bonds to their own crystal, and are bonded to the other: 2 N of SrN₂O₆ (from O to Hf) and 6 O of SrN₂O₆ (from N to Hf).", "Relaxation hadn't settled in the joined cell (0.41 eV/Å)."]}, "run_times": ["structure search with the learned potential PET-MAD and D3 (324 atoms): 1,391 s on 16 vCPUs (AMD EPYC).", "r²SCAN+rVV10 potentials and edges of a bulk crystal in our DFT code (36 atoms): 6 s on 16 vCPUs (AMD EPYC).", "HSE06 band edges of a bulk crystal in our DFT code (36 atoms): 16 s on 60 vCPUs (AMD EPYC).", "r²SCAN+rVV10 relaxation of a slab in our DFT code, 5 runs (144 to 324 atoms): 184 to 4,608 s each on 16 vCPUs (AMD EPYC, Intel Xeon).", "r²SCAN+rVV10 single point of a slab in our DFT code (324 atoms): 593 s on 60 vCPUs (Intel Xeon).", "r²SCAN+rVV10 single point of a slab in our DFT code, 2 runs (144 to 180 atoms): 97 to 305 s each on 16 vCPUs (AMD EPYC)."]}